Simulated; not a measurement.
{"formula": "AuGa", "space_group": "Pnma", "property": "plasma frequency and Fermi velocity", "method": {"name": "r²SCAN", "program": "The DFT code and BoltzTraP2 26.3.1", "known_error": "In our tests on 28 metals, its plasma frequencies missed the measured ones by 13% in the median and were mostly too high, most of all in the magnets Fe and FeSn, at 1.7 and 2.6 times the measured."}, "notes": ["BoltzTraP2 interpolated the bands from 630 irreducible k-points. The sums over the Fermi surface are at 300 K, without spin–orbit coupling. The plasma frequency is Drude's, unscreened. All electrons are taken to have one mean free path λ, which isn't calculated. Correlations that make electrons heavier are left out."], "values": {"plasma_frequency_eV": 6.34, "rms_fermi_velocity_1e5_m_per_s": 10.6, "resistivity_times_mean_free_path_1e-16_ohm_m2": 13.8, "lowest_plasma_frequency_eV": 5.32, "highest_plasma_frequency_eV": 7.36, "resistivity_times_mean_free_path_along_best_axis_1e-16_ohm_m2": 10.5, "resistivity_times_mean_free_path_along_worst_axis_1e-16_ohm_m2": 19.2}, "structure": {"cell": {"a": 6.117, "b": 3.658, "c": 6.344}, "sites": [["Au", "4c", 0.0047, 0.25, 0.1883], ["Ga", "4c", 0.1789, 0.25, 0.5761]], "relaxed_in": "r²SCAN", "starting_structure": "a guess, made by putting other elements into another crystal's structure, and relaxing or resizing it with learned potentials"}, "ground_state": {"method": "r²SCAN", "program": "dft", "energy_above_hull_meV_per_atom": 0, "magnetic_order": "none"}, "notes_on_the_results": {"notes": ["The plasma frequency is 7.36 eV along a, 6.17 along b and 5.32 along c, with a root mean square of 6.34. On their own k-mesh, these sums have 0.24 states per eV and atom at the Fermi level.", "The resistivity times λ is 10.5 × 10⁻¹⁶ Ω m² along a, 14.3 along b and 19.2 along c, with a harmonic mean of 13.8.", "The remaining notes are on the crystal's structure and ground state.", "The crystal's relaxation began in space group P2_1/m with 8 atoms in the primitive cell, and ended within 0.03 Å of the higher symmetry of space group Pnma."]}, "run_times": {"this_property": ["r²SCAN single point with band energies (8 atoms, 320 k-points, bands at 105 k-points): 27 s on 4 vCPUs (AMD EPYC).", "r²SCAN single point with band energies, 4 runs (8 atoms, 320 k-points): from 10 s (bands at 250 k-points) to 19 s (bands at 320 k-points) on 16 vCPUs (AMD EPYC), summing to 55 s.", "BoltzTraP2, band interpolation and Boltzmann transport, 3 runs (8 atoms): from 8 s (4 bands, 105 irreducible k-points) to 12 s (7 bands, 630 irreducible k-points) on 4 vCPUs (AMD EPYC), summing to 30 s.", "Together these used 18 vCPU-minutes."]}}